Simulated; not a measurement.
{"formula": "Sr5Rh2Ag", "space_group": "I4/mcm", "property": "plasma frequency and Fermi velocity", "method": {"name": "r²SCAN", "program": "The DFT code and BoltzTraP2 26.3.1", "known_error": "In our tests on 28 metals, its plasma frequencies missed the measured ones by 13% in the median and were mostly too high, most of all in the magnets Fe and FeSn, at 1.7 and 2.6 times the measured."}, "notes": ["BoltzTraP2 interpolated the bands from 301 irreducible k-points. The sums over the Fermi surface are at 300 K, without spin–orbit coupling. The plasma frequency is Drude's, unscreened. All electrons are taken to have one mean free path λ, which isn't calculated. Correlations that make electrons heavier are left out."], "structure": {"cell": {"a": 8.158, "c": 15.243}, "sites": [["Sr", "4c", 0, 0, 0], ["Sr", "16l", 0.1698, 0.6698, 0.1326], ["Rh", "8h", 0.384, 0.884, 0], ["Ag", "4a", 0, 0, 0.25]], "relaxed_in": "r²SCAN", "starting_structure": "a guess, made by putting other elements into another crystal's structure, and relaxing or resizing it with learned potentials"}, "values": {"plasma_frequency_eV": 2.18, "rms_fermi_velocity_1e5_m_per_s": 2.89, "resistivity_times_mean_free_path_1e-16_ohm_m2": 32.0, "lowest_plasma_frequency_eV": 2.11, "highest_plasma_frequency_eV": 2.33, "resistivity_times_mean_free_path_along_best_axis_1e-16_ohm_m2": 27.4, "resistivity_times_mean_free_path_along_worst_axis_1e-16_ohm_m2": 35.0}, "ground_state": {"method": "r²SCAN", "program": "dft", "energy_above_hull_meV_per_atom": 0, "magnetic_order": "none"}, "notes_on_the_results": {"notes": ["The plasma frequency is 2.11 eV in the ab plane and 2.33 along c, with a root mean square of 2.18. On their own k-mesh, these sums have 0.69 states per eV and atom at the Fermi level.", "The resistivity times λ is 35.0 × 10⁻¹⁶ Ω m² in the ab plane and 27.4 along c, with a harmonic mean of 32.0."]}, "run_times": {"this_property": ["r²SCAN single point with band energies, 7 runs (16 atoms, 5×5×5 k-mesh): from 12 s (bands at 20 k-points) to 54 s (bands at 320 k-points) on 16 vCPUs (Intel Xeon), summing to 4.1 min.", "BoltzTraP2, band interpolation and Boltzmann transport, 4 runs (16 atoms, 7 bands): from 3 s (20 irreducible k-points) to 4 s (301 irreducible k-points) on 4 vCPUs (AMD EPYC), summing to 13 s.", "Together these used 67 vCPU-minutes."]}}